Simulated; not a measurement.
{"formula": "Rb4OsN3", "space_group": "P-1", "property": "magnetic ground state among collinear orders", "method": {"name": "r²SCAN+rVV10", "program": "dft", "known_error": "On insulators without a U in our tests, it told rightly whether a magnet has a net moment or is an antiferromagnet in 124 of 135, missed measured ordered moments by 0.4 μB on average, and gave an order to 9 of 22 that really have none. Its competing phases and elements may have used any of our builds. Put on one zero, their energies agreed within 0.13 meV per atom in nine of ten, but about one magnetic run in fifty ended in another state."}, "notes": ["The moments are spins alone, and a site's is that within a sphere whose radius is about 0.4 of its atom's shortest bond.", "A label such as N1 counts that element's sites, in the structure's order.", "The values with spin–orbit coupling rest on a further run, with no atom moved and the spins started along c. All the others leave it out."], "caution": "Some of these results are doubtful; see the notes after them.", "structure": {"cell": {"a": 6.803, "b": 6.897, "c": 9.98, "alpha": 80.26, "beta": 71.01, "gamma": 62.31}, "sites": [["Rb", "2i", 0.0432, 0.2818, 0.3922], ["Rb", "2i", 0.2118, 0.2089, -0.0002], ["Rb", "2i", 0.2649, 0.6697, 0.1257], ["Rb", "2i", 0.488, 0.2185, 0.6215], ["Os", "2i", 0.3077, 0.8087, 0.7545], ["N", "2i", 0.144, 1.0285, 0.6556], ["N", "2i", 0.2635, 0.5666, 0.8185], ["N", "2i", 0.4759, 0.1789, 0.1802]], "relaxed_in": "r²SCAN+rVV10", "starting_structure": "a guess, made by putting other elements into another crystal's structure, and relaxing or resizing it with learned potentials"}, "values": {"magnetic_order": "antiferromagnetic", "kind_of_order_is_decided_in_this_method": true, "net_moment_μB_per_formula_unit": 0.0, "site_moments_μB": {"Os": [0.23, -0.23], "N1": [0.04, -0.04], "N2": [0.15, -0.15], "N3": [0.23, -0.23]}, "with_spin_orbit": {"sizes_of_spin_moments_μB": {"Os": 0.22, "N": {"from": 0.04, "to": 0.22}}}, "without_it_on_the_same_k_points": {"sizes_of_spin_moments_μB": {"Os": 0.23, "N": {"from": 0.04, "to": 0.23}}}, "list_of_orders": [{"order": "the ground state's order (spins opposed in all of the Os–Os pairs at 5.41 Å, all at 5.73 Å, all at 6.25 Å and all at 6.32 Å)", "energy_meV_per_magnetic_atom": -6.7}, {"order": "spins opposed in all of the Os–Os pairs at 5.41 Å, none at 5.73 Å, all at 6.25 Å and all at 6.32 Å", "energy_meV_per_magnetic_atom": -6.5}, {"order": "spins opposed in all of the Os–Os pairs at 5.41 Å, none at 5.73 Å, none at 6.25 Å and all at 6.32 Å", "energy_meV_per_magnetic_atom": -6.1}, {"order": "spins opposed in all of the Os–Os pairs at 5.41 Å, all at 5.73 Å, none at 6.25 Å and all at 6.32 Å", "energy_meV_per_magnetic_atom": -5.6}, {"order": "parallel spins", "energy_meV_per_magnetic_atom": 0}]}, "ground_state": {"method": "r²SCAN+rVV10", "program": "dft", "energy_above_hull_meV_per_atom": 0}, "notes_on_the_results": {"notes": ["By their coarse meshes of k-points, the list's energies can be several meV off.", "Spins are opposed in all of the Os–Os pairs at 5.41 Å and in all at 5.73 Å. The spins form alternating (001) layers, 4.6 to 4.8 Å apart.", "This is the lowest state found from 17 collinear starts. The list's distances and energies, per Os, are from rougher runs with fewer k-points, on the structure relaxed from parallel spins. With the full k-points, and relaxed only where that promised a gain, this state lies 6.7 meV per Os below parallel spins. Relaxing this order promised next to no gain, so its structure is the one to which the parallel start relaxed. The list leaves out further states, from −4.5 up.", "In r²SCAN+rVV10, a gap as narrow as this crystal's is often half the real one, or less."]}}